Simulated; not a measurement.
{"property": "segregation of a dopant, solute or vacancy to a planar fault", "host": "InP", "host_structure": "zinc-blende", "fault": "intrinsic stacking fault on (1 1 1)", "guest": "B on a site of In, neutral", "series": ["Guests on sites of In at the intrinsic stacking fault on (1 1 1) in zinc-blende InP"], "definition": "A segregation energy is that of the cell with the guest at a site, less that with it at the reference, 13.3 Å from the fault's middle. A negative one means that the fault binds the guest. The record is for this charge alone, which needn't be the stable one.", "method": "r²SCAN in VASP 6.6.1, with plane waves and PAW, in a fixed periodic cell of 192 sites, in which the faults lie 27 Å apart and the guest 14.6 Å from its images. The learned potential PET-MAD, which knows no charge, relaxed 20 starts, with the guest or its neighbours pushed off each site. r²SCAN relaxed every atom, from each ideal site, shaken and without symmetry. It took the PAW files P, In and B, and our own optimiser moved the atoms. Any Bader charges are critic2's, on VASP's grid, and any moments are within the PAW spheres. The plane waves had a cutoff of 400 eV, with Gaussian smearing of 0.01 eV, and energies are taken to zero width. The k-mesh was 2×2×1, shifted off Γ. Each final structure was run with and without spin, unless it had closed shells and a gap of over 0.4 eV, and the lower state kept. HSE06 and PBEsol repeated the main sites as single points on r²SCAN's structures, at 400 and 400 eV. The structures were scaled by 0.998 for PBEsol, which brings the pure host to that functional's own volume. HSE06 began from r²SCAN's spin, at the one k-point (¼, ¼, ¼) and with a coarser grid for the orbitals, and its energies add r²SCAN's change from those to its own mesh and grid. There is no spin–orbit coupling, and no vibration or temperature. Neighbours are listed out to 3.14 Å, or to 1.22 times the nearest one's distance if that is more. The clean fault's and the perfect crystal's values are from smaller cells, with their own meshes and cutoffs.", "known_errors": "No segregation energy has been checked against a measurement. Wider or longer cells moved ten guests' energies by 0.003 eV (3%) on average, and at most by 0.019. A search with about three times the starts, and harder shakes, changed one of 32 cases drawn at random by over 0.01 eV: an interstitial H, by 0.08. None of those guests had a lone pair. Any checks and tests that are quoted were made in another program, our DFT code, on like cells. On 33 cases in semiconductors, the two programs' segregation energies differed on average by 0.005 eV (2%) in r²SCAN and 0.004 (2%) in HSE06, and at most by 0.04 of 1.5 eV.", "segregation_energy_on_the_site_nearest_the_fault's_middle_eV": {"r2SCAN": 0.04, "HSE06": 0.029, "PBEsol": 0.026}, "agreement": "The methods agree on the sign. They span 0.014, or 44% of their mean size.", "lowest_site_near_the_fault": {"height_ang": 3.87, "segregation_energy_eV": {"r2SCAN": -0.015, "HSE06": -0.017, "PBEsol": -0.02}}, "sites": [{"height_ang": 0.43, "segregation_energy_eV": {"r2SCAN": 0.04, "HSE06": 0.029, "PBEsol": 0.026}, "r2SCAN": {"without_the_guest": {"stacking": "hexagonal", "neighbours_ang": "3 P at 2.576, 1 P at 2.581"}, "neighbours_ang": "3 P at 2.088, 1 P at 2.109", "move_off_the_site_ang": 0.02, "bader_charge_e": 0.5, "gap_on_a_mesh_that_misses_the_band_edges_eV": 1.76}}, {"height_ang": -3.01, "segregation_energy_eV": {"r2SCAN": 0.068, "HSE06": 0.057, "PBEsol": 0.059}, "r2SCAN": {"without_the_guest": {"stacking": "hexagonal", "neighbours_ang": "3 P at 2.576, 1 P at 2.581"}, "neighbours_ang": "3 P at 2.090, 1 P at 2.112", "move_off_the_site_ang": 0.0, "bader_charge_e": 0.5, "gap_on_a_mesh_that_misses_the_band_edges_eV": 1.72}}, {"height_ang": 3.87, "segregation_energy_eV": {"r2SCAN": -0.015, "HSE06": -0.017, "PBEsol": -0.02}, "r2SCAN": {"without_the_guest": {"stacking": "cubic", "neighbours_ang": "4 P at 2.574"}, "neighbours_ang": "1 P at 2.086, 3 P at 2.092", "move_off_the_site_ang": 0.0, "bader_charge_e": 0.5, "gap_on_a_mesh_that_misses_the_band_edges_eV": 1.76}}, {"height_ang": 10.73, "segregation_energy_eV": {"r2SCAN": 0.001}, "r2SCAN": {"without_the_guest": {"stacking": "cubic", "neighbours_ang": "4 P at 2.575"}, "neighbours_ang": "1 P at 2.086, 3 P at 2.095", "move_off_the_site_ang": 0.0, "bader_charge_e": 0.5, "gap_on_a_mesh_that_misses_the_band_edges_eV": 1.72}}, {"height_ang": -13.32, "role": "the reference", "stands_at_eV": 0.0, "r2SCAN": {"without_the_guest": {"stacking": "cubic", "neighbours_ang": "4 P at 2.575"}, "neighbours_ang": "1 P at 2.085, 3 P at 2.094", "move_off_the_site_ang": 0.0, "bader_charge_e": 0.5, "gap_on_a_mesh_that_misses_the_band_edges_eV": 1.71}}], "change_in_the_fault's_energy_for_each_percent_of_those_sites_mJ_per_m2": {"about": "It's an estimate for dilute guests spread at random, with no segregation. One part sums the energies on the 3 atomic planes of In nearest the fault, and is uncertain by about 0.2, from the reference alone. The other is from the fault's own stress, as each per cent changes the lattice by −0.239%, taken as alike along all axes.", "r2SCAN": 0.1, "its_parts": {"from_the_sites": 1.0, "from_the_lattice": -0.8}}, "relaxation_volume_at_the_reference_from_the_cell's_pressure_r2SCAN_ang3": -37.8, "clean_fault_r2SCAN": {"energy_mJ_per_m2": 17.8, "expansion_along_the_normal_ang": 0.016, "volume_for_each_site_ang3": 26.3}, "perfect_crystal_r2SCAN": {"space_group": "F-43m (216)", "unstrained_cell_to_which_the_indices_refer": {"a_ang": 5.946, "b_ang": 5.946, "c_ang": 5.946, "alpha": 90.0, "beta": 90.0, "gamma": 90.0}, "bulk_modulus_at_fixed_shape_and_sites_GPa": 70, "unstrained_gap_on_its_own_denser_mesh_eV": 0.94}, "structures_r2SCAN": {"about": "The atoms are those nearest the guest, in Å from it, with z along the fault's normal.", "cell_ang": [[12.614, -7.283, 0.0], [0.0, 14.566, 0.0], [0.0, 0.0, 27.482]], "at_a_height_of_0.43_ang": ["B 0.000 0.000 0.000", "P -1.706 -0.985 -0.688", "P 0.000 1.971 -0.689", "P 1.707 -0.985 -0.689", "P 0.000 0.000 2.109", "In -2.016 -1.163 -3.305", "In 0.000 2.329 -3.305", "In 2.017 -1.163 -3.306", "In 2.053 3.499 0.021", "In 4.057 0.029 0.021", "In -2.004 -3.528 0.022", "In -4.057 0.029 0.021", "In 2.004 -3.528 0.021", "In -2.053 3.500 0.021", "In -2.029 -1.171 3.316", "In 2.030 -1.171 3.316", "In 0.000 2.344 3.316", "P 0.001 0.001 -4.354"], "at_the_reference": ["B 0.000 0.000 0.000", "P 0.000 0.000 2.085", "P 1.710 0.988 -0.694", "P 0.000 -1.976 -0.694", "P -1.711 0.988 -0.695", "In -2.033 -1.173 3.288", "In 2.033 -1.174 3.288", "In -0.001 2.347 3.288", "In 2.015 1.163 -3.308", "In 0.000 -2.327 -3.308", "In -2.015 1.163 -3.308", "In 4.059 -0.015 0.003", "In 2.017 3.524 0.002", "In -2.043 -3.509 0.003", "In 2.042 -3.509 0.003", "In -4.060 -0.014 0.003", "In -2.018 3.523 0.003"]}, "run_times": ["r²SCAN relaxation of the perfect crystal, in VASP (2 atoms): 128 s on 16 vCPUs (AMD EPYC).", "r²SCAN relaxation of a fault, with single points of it and of the perfect crystal, in VASP (16 atoms): 157 s on 32 vCPUs (AMD EPYC).", "a search of a guest's sites and forms on the learned potential PET-MAD (192 atoms): 86 s on 16 vCPUs (Intel Xeon).", "r²SCAN runs of the wide cell without a guest, in VASP, 2 runs (192 atoms): 693 to 2,124 s each on 32 vCPUs (AMD EPYC).", "r²SCAN relaxation and single point of a guest at one site, in VASP, 5 runs (192 atoms): 1,731 to 3,613 s each on 32 vCPUs (AMD EPYC).", "HSE06 single points on r²SCAN's structures, in VASP, 4 runs (192 atoms): 3,151 to 7,725 s each on 32 vCPUs (AMD EPYC).", "PBEsol search for the perfect crystal's volume, in VASP (2 atoms): 20 s on 16 vCPUs (AMD EPYC).", "PBEsol single points on r²SCAN's structures, in VASP, 4 runs (192 atoms): 285 to 429 s each on 32 vCPUs (AMD EPYC)."]}